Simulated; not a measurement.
{"material": "Pa-3 PtAs₂(100) on I4/mcm SrS₂(001)", "family": "junctions of semiconductors and insulators", "design": {"substrate": "SrS2", "film": "PtAs2", "fit": 1}, "method": "One abrupt interface between two stoichiometric slabs in vacuum, at 0 K, with the film strained to the substrate. Indices are on the axes of each space group's standard setting. Each crystal was relaxed beforehand in r²SCAN+rVV10 in VASP. The learned potential PET-MAD ranked its faces and endings, and with D3 chose the arrangement, and but for magnetic metals and some other magnets set the film's thinning and inner displacements and each slab's far face, which DFT holds as they are. r²SCAN+rVV10 in our DFT code (PAW, 480 eV, dipole correction) relaxed up to 6 Å on each side of the interface, and the same atoms of each slab alone, for up to three pairs of endings. The values are those of the pair with the highest work of separation less the cost of its two cuts, which is the potential's less what the bare slabs gain in DFT. Band edges are those of the unstrained bulk crystals in HSE06, plus any spin–orbit shift, lined up by the atoms' potentials in each slab's middle, and followed to the interface along any field there. The spin–orbit shifts of SrS₂ and PtAs₂ are from r²SCAN in VASP.", "check_against_measurements": {"summary": "The valence offsets were compared with published measurements on 103 pairs, whatever face was measured, and the conduction offsets on 40, many of them derived from measured gaps. They were 0.91 and 0.93 eV off (root mean square). Half of the valence offsets were within 0.38 eV, but 19 missed by over 1 eV, and the worst by 3.9 eV. Sorted afterwards, those with a face that is said to be made neutral by a partly filled plane, or with a warning of a field, did no better than predicting no change, and those with a gap of over 6 eV were about 1.2 eV off. The work and the dipole are unchecked. About a fifth of the library was added after this comparison: most of its magnets, ordered alloys and semimetals, every crystal of over 24 atoms, and those with Pr, Nd or a noble gas.", "properties": {"valence offset": {"bar": "missed, with a mean error in a change of 0.92 eV, against a bar of 0.35 and 1.76 for predicting no change", "least_change_taken_as_resolved": "0.95 eV"}, "conduction offset": {"bar": "missed, with a mean error in a change of 0.70 eV, against a bar of 0.35 and 1.42 for predicting no change", "least_change_taken_as_resolved": "0.95 eV"}}}, "known_limit": "Our DFT code often warns that a k-mesh, which is shifted off Γ, lacks the crystal's symmetry. For 107 bulk crystals with that warning, the HSE06 gaps were within 0.1 eV of VASP's. Its effect on the slabs is untested.", "warnings": ["Nothing tests how far the two crystals would react in time, or whether this interface could be grown. Other faces, endings or oxygen contents can give very different values."], "caution": "Some of these results are doubtful; see the notes after them.", "substrate": {"formula": "SrS2", "space_group": "I4/mcm", "lattice_lengths_A": [6.103, 6.103, 7.635], "face": "(001)", "cells_in_the_ending": 1, "outer_planes_before_relaxing": "S₂, Sr₂ at 1.9 Å (the cut goes through a plane of S₄, and leaves it partly filled, with S₂)", "on_the_relaxed_bare_face": "each element's outermost atom lies at a depth of 0.0 Å for S and 1.6 Å for Sr", "hse06_gap_eV": 2.35, "r2scan_rvv10_gap_without_spin_orbit_coupling_eV": 1.68, "spin_orbit_coupling_included": true, "bare_ionisation_energy_eV": 6.42, "bare_electron_affinity_eV": 4.07}, "film": {"formula": "PtAs2", "space_group": "Pa-3", "lattice_lengths_A": [5.996, 5.996, 5.996], "face": "(100)", "cells_in_the_ending": 1, "outer_planes_before_relaxing": "As₂, Pt₂ at 0.7 Å, As₂ at 1.4 Å, As₂ at 3.0 Å", "on_the_relaxed_bare_face": "each element's outermost atom lies at a depth of 0.0 Å for As and 0.8 Å for Pt", "note": "The lattice lengths are the unstrained crystal's, and the bare levels the strained film's.", "hse06_gap_eV": 0.64, "r2scan_rvv10_gap_without_spin_orbit_coupling_eV": 0.44, "spin_orbit_coupling_included": true, "bare_ionisation_energy_eV": 5.48, "bare_electron_affinity_eV": 4.84}, "fit": "1 cell of PtAs₂(100) on 1 of SrS₂(001), with [001] along [010], in 37.2 Å² and 78 atoms; the film is strained by +1.8% and +1.8% in the plane and −0.7% along its normal", "values": {"valence_offset_eV": -0.47, "conduction_offset_eV": -2.18, "work_of_separation_J_per_m2": 1.65, "shortest_distance_across_A": 2.22, "interface_dipole_eV": -1.41, "alignment": "staggered (type II), with the lower conduction edge in PtAs₂ and the higher valence edge in SrS₂"}, "standard_errors": {"valence_offset_eV": 0.2, "conduction_offset_eV": 0.2, "interface_dipole_eV": 0.2}, "definitions": {"valence_offset_eV": "The film's valence edge less the substrate's.", "conduction_offset_eV": "The film's conduction edge less the substrate's.", "work_of_separation_J_per_m2": "The energy to part the interface into two relaxed slabs, with the film still strained.", "shortest_distance_across_A": "The shortest distance between an atom of the substrate and one of the film.", "interface_dipole_eV": "How far joining raises the film's levels against the substrate's, from where a common vacuum level puts them.", "standard_errors": "Rough allowances for tied endings, a field in a slab, charge in r²SCAN's bands or a semimetal's gap on the k-mesh. They aren't statistical, and leave out the method's own error."}, "search": ["the learned potential PET-MAD, with D3's dispersion, relaxed 32 placings, and has a work of separation of 1.77 J/m² for this one", "SrS₂ ends, before relaxing and in one cell of its face, in S₂, Sr₂ at 1.9 Å (the cut goes through a plane of S₄, and leaves it partly filled, with S₂)", "PtAs₂ ends, before relaxing and in one cell of its face, in As₂, Pt₂ at 0.7 Å, As₂ at 1.4 Å, As₂ at 3.0 Å"], "other_endings": [], "bonding": "shortest distance across 2.22 Å (As–S, the film's atom first); contacts within 1.17 times their covalent radii and 0.7 Å of both atoms' shortest: As–S 5.4 per nm² at 2.22 Å, Pt–Sr 5.4 per nm² at 3.79 Å", "structure": {"cell_A": [[6.103, 0.0, 0.0], [0.0, 6.103, 0.0], [0.0, 0.0, 56.0]], "symbols": "S S Sr Sr S S S S Sr Sr S S S S Sr Sr S S S S Sr Sr S S S S Sr Sr S S As As Pt Pt As As As As Pt Pt As As As As Pt Pt As As As As Pt Pt As As As As Pt Pt As As As As Pt Pt As As As As Pt Pt As As As As Pt Pt As As", "substrate_atoms": 30, "positions_from_the_learned_potential_A": [[2.32, 0.74, 6.95], [3.79, 5.36, 6.95], [0.0, 6.1, 8.57], [3.06, 3.05, 8.58], [5.36, 3.8, 10.43], [0.74, 2.31, 10.42], [2.3, 5.36, 10.53], [3.8, 0.74, 10.53], [3.05, 3.05, 12.4], [0.0, 0.0, 12.4], [2.31, 0.74, 14.31], [3.79, 5.36, 14.31], [5.36, 2.31, 14.31], [0.74, 3.79, 14.31], [0.0, 0.0, 16.22], [3.05, 3.05, 16.22], [5.36, 3.79, 18.12], [0.74, 2.31, 18.12], [2.31, 5.36, 18.12], [3.79, 0.74, 18.12], [3.05, 3.05, 20.03], [0.0, 0.0, 20.03], [2.31, 0.74, 21.9], [3.8, 5.35, 21.91], [5.36, 2.31, 21.9], [0.75, 3.8, 21.91], [0.06, 6.1, 24.01], [3.11, 3.05, 24.0], [3.21, 0.16, 24.99], [0.16, 2.89, 24.99], [0.51, 5.31, 49.05], [3.56, 3.85, 49.04], [5.78, 3.12, 48.32], [2.73, 6.04, 48.32], [5.07, 0.73, 47.91], [2.02, 2.32, 47.9], [1.97, 5.38, 46.11], [5.02, 3.78, 46.11], [2.69, 3.04, 45.5], [5.74, 0.01, 45.5], [3.42, 0.73, 44.82], [0.37, 2.32, 44.82], [0.36, 5.4, 43.21], [3.4, 3.76, 43.21], [5.75, 3.05, 42.52], [2.7, 6.1, 42.52], [5.04, 0.7, 41.84], [1.99, 2.33, 41.84], [2.0, 5.38, 40.23], [5.03, 3.75, 40.23], [2.7, 3.05, 39.54], [5.75, 6.1, 39.54], [3.4, 0.71, 38.86], [0.36, 2.34, 38.86], [0.36, 5.4, 37.25], [3.4, 3.76, 37.25], [5.75, 3.05, 36.57], [2.7, 6.1, 36.57], [5.04, 0.7, 35.88], [1.99, 2.33, 35.88], [2.0, 5.38, 34.27], [5.03, 3.75, 34.27], [2.7, 3.05, 33.59], [5.75, 6.1, 33.59], [3.4, 0.71, 32.9], [0.36, 2.34, 32.9], [0.37, 5.38, 31.3], [3.42, 3.77, 31.3], [5.74, 3.06, 30.61], [2.69, 6.09, 30.61], [5.03, 0.73, 30.0], [1.98, 2.32, 30.0], [2.01, 5.33, 28.26], [5.07, 3.82, 28.25], [2.78, 3.02, 27.73], [5.82, 0.02, 27.73], [3.56, 0.75, 27.12], [0.51, 2.3, 27.12]], "relaxed_positions_A": [[2.32, 0.74, 6.95], [3.79, 5.36, 6.95], [0.0, 6.1, 8.57], [3.06, 3.05, 8.58], [5.36, 3.8, 10.43], [0.74, 2.31, 10.42], [2.3, 5.36, 10.53], [3.8, 0.74, 10.53], [3.05, 3.05, 12.4], [0.0, 0.0, 12.4], [2.31, 0.74, 14.31], [3.79, 5.36, 14.31], [5.36, 2.31, 14.31], [0.74, 3.79, 14.31], [0.0, 0.0, 16.22], [3.05, 3.05, 16.22], [5.36, 3.79, 18.12], [0.74, 2.31, 18.12], [2.31, 5.36, 18.12], [3.79, 0.74, 18.12], [3.05, 3.05, 20.03], [0.0, 0.0, 20.03], [2.31, 0.74, 21.89], [3.81, 5.35, 21.91], [5.37, 2.31, 21.89], [0.76, 3.8, 21.91], [0.08, 6.1, 23.98], [3.13, 3.05, 23.98], [3.25, 0.17, 25.01], [0.2, 2.88, 25.01], [0.46, 5.31, 49.1], [3.51, 3.84, 49.1], [5.73, 3.12, 48.37], [2.69, 6.04, 48.38], [5.02, 0.73, 47.96], [1.97, 2.32, 47.96], [1.92, 5.37, 46.17], [4.97, 3.78, 46.16], [2.64, 3.04, 45.55], [5.69, 0.01, 45.55], [3.37, 0.73, 44.88], [0.32, 2.32, 44.88], [0.31, 5.4, 43.27], [3.35, 3.76, 43.26], [5.7, 3.05, 42.58], [2.65, 6.1, 42.58], [4.99, 0.7, 41.89], [1.95, 2.33, 41.89], [1.95, 5.38, 40.29], [4.99, 3.75, 40.29], [2.65, 3.04, 39.6], [5.7, 6.1, 39.6], [3.35, 0.71, 38.92], [0.31, 2.34, 38.92], [0.31, 5.4, 37.31], [3.35, 3.76, 37.31], [5.7, 3.05, 36.62], [2.65, 6.1, 36.62], [4.99, 0.7, 35.94], [1.95, 2.33, 35.94], [1.95, 5.38, 34.33], [4.99, 3.75, 34.33], [2.65, 3.04, 33.64], [5.7, 6.1, 33.65], [3.35, 0.71, 32.96], [0.31, 2.34, 32.96], [0.32, 5.39, 31.35], [3.37, 3.76, 31.34], [5.71, 3.05, 30.67], [2.65, 6.1, 30.67], [4.98, 0.74, 30.04], [1.93, 2.31, 30.04], [2.02, 5.34, 28.28], [5.07, 3.81, 28.28], [2.78, 3.03, 27.75], [5.83, 0.01, 27.75], [3.56, 0.75, 27.13], [0.51, 2.3, 27.13]], "largest_force_eV_per_A": 0.019}, "notes_on_the_results": {"warnings": ["The slab of SrS₂ carries a field, by which its levels are put 0.41 eV higher at the interface than in its middle. The values are less sure for that.", "SrS₂'s bare levels, and so the dipole, are those of its partly filled plane, and may be far from a real surface's. So may the line-up, where the crystals hardly bond.", "Alone, the slab of PtAs₂ has states deep in its gap, as a face that isn't fully reconstructed does. Its bare levels, the dipole and the work may therefore be far from a real surface's, and so may the line-up where the crystals hardly bond.", "In r²SCAN's narrower gaps the two crystals' bands overlap, so charge that passes between them may make the offsets too small.", "The joined cell has rearranged, moving an atom of S in SrS₂ by 3.4 Å, and another search could end elsewhere.", "The crystals have begun to react or mix, and the values include that. These atoms have lost at least half of their shortest bonds to their own crystal, and are bonded to the other: 2 S of SrS₂ (from S to As).", "The comparison with measurements had no search of the whole zone, and took every spin–orbit shift from r²SCAN, so it doesn't test how the edges of PtAs₂ are found here."]}, "run_times": ["structure search with the learned potential PET-MAD and D3 (78 atoms): 198 s on 16 vCPUs (AMD EPYC).", "r²SCAN+rVV10 potentials and edges of a bulk crystal in our DFT code, 2 runs (6 to 12 atoms): 5 to 6 s each on 16 vCPUs (AMD EPYC).", "HSE06 band edges of a bulk crystal in our DFT code, 2 runs (6 to 12 atoms): 10 s each on 16 vCPUs (AMD EPYC).", "r²SCAN+rVV10 relaxation of a slab in our DFT code, 3 runs (30 to 78 atoms): 46 to 904 s each on 16 vCPUs (AMD EPYC, Intel Xeon).", "r²SCAN+rVV10 single point of a slab in our DFT code, 3 runs (30 to 78 atoms): 22 to 177 s each on 16 vCPUs (AMD EPYC, Intel Xeon).", "HSE06 band edges of SrS₂, at listed points and over the zone, in our DFT code (6 atoms): 15 s on 16 vCPUs (Intel Xeon).", "HSE06 band edges of PtAs₂, at listed points and over the zone, in our DFT code (12 atoms): 17 s on 16 vCPUs (AMD EPYC)."]}